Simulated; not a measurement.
{"series": "Competing phases: perovskite SmMO₃, stress-free", "what_changes": "M", "about": "These values are gathered from the members' own records, and the series may have further members that aren't given here. A pair of members is compared in the methods that have both. The methods disagree on it if two put it in opposite orders, each by more than any stated margin, and it's otherwise too close to tell if one is within that margin. Signs are counted likewise. A percentage is null where the mean size is within the margin. Agreement between methods doesn't show that they're right.", "quantities": [{"quantity": "the ilmenite-type phase's energy over the perovskite one's, in meV per formula unit", "methods_and_checks": ["DFT in VASP at 0 K, in small ordered cells, from structures that the learned potential PET-MAD proposed. Each functional has its own relaxations, but for HSE06, which is on the r²SCAN+rVV10 structures. For such cells it has no check against measurements."], "members": [{"member": "Al", "r²SCAN+rVV10": 1344.2, "PBEsol": 1189.0, "LDA": 1305.2, "HSE06": 1143.2}, {"member": "Sc", "r²SCAN+rVV10": 538.8, "PBEsol": 459.8, "LDA": 528.6}], "agreement": {"margin": 1.5, "all methods": {"on_each_member's_sign": {"agree": 2, "disagree": 0}, "on_each_pair's_order": {"agree": 1, "disagree": 0}}, "PBEsol against r²SCAN+rVV10": {"on_each_member's_sign": {"agree": 2, "disagree": 0}, "on_each_pair's_order": {"agree": 1, "disagree": 0}, "mean_difference": -117.0, "mean_absolute_difference_as_percent_of_the_mean_size": 12.4, "mean_absolute_difference_in_changes_between_members_as_percent_of_their_mean_size": 9.5}, "LDA against r²SCAN+rVV10": {"on_each_member's_sign": {"agree": 2, "disagree": 0}, "on_each_pair's_order": {"agree": 1, "disagree": 0}, "mean_difference": -24.6, "mean_absolute_difference_as_percent_of_the_mean_size": 2.6, "mean_absolute_difference_in_changes_between_members_as_percent_of_their_mean_size": 3.6}}}, {"quantity": "the 4H hexagonal phase's energy over the perovskite one's, in meV per formula unit", "methods_and_checks": ["DFT in VASP at 0 K, in small ordered cells, from structures that the learned potential PET-MAD proposed. Each functional has its own relaxations, but for HSE06, which is on the r²SCAN+rVV10 structures. For such cells it has no check against measurements."], "members": [{"member": "Al", "r²SCAN+rVV10": 527.0, "PBEsol": 516.8, "LDA": 566.0, "HSE06": 494.6}, {"member": "Sc", "r²SCAN+rVV10": 638.4, "PBEsol": 555.8, "LDA": 631.3, "HSE06": 519.3}], "agreement": {"margin": 1.5, "all methods": {"on_each_member's_sign": {"agree": 2, "disagree": 0}, "on_each_pair's_order": {"agree": 1, "disagree": 0}}, "PBEsol against r²SCAN+rVV10": {"on_each_member's_sign": {"agree": 2, "disagree": 0}, "on_each_pair's_order": {"agree": 1, "disagree": 0}, "mean_difference": -46.4, "mean_absolute_difference_as_percent_of_the_mean_size": 8.0, "mean_absolute_difference_in_changes_between_members_as_percent_of_their_mean_size": 65.0}, "LDA against r²SCAN+rVV10": {"on_each_member's_sign": {"agree": 2, "disagree": 0}, "on_each_pair's_order": {"agree": 1, "disagree": 0}, "mean_difference": 15.9, "mean_absolute_difference_as_percent_of_the_mean_size": 4.0, "mean_absolute_difference_in_changes_between_members_as_percent_of_their_mean_size": 41.4}, "HSE06 against r²SCAN+rVV10": {"on_each_member's_sign": {"agree": 2, "disagree": 0}, "on_each_pair's_order": {"agree": 1, "disagree": 0}, "mean_difference": -75.8, "mean_absolute_difference_as_percent_of_the_mean_size": 13.0, "mean_absolute_difference_in_changes_between_members_as_percent_of_their_mean_size": 77.8}}}]}